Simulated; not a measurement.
{"series": "Ideal strengths of bcc Mo", "what_changes": "the load", "about": "These values are gathered from the members' own records, and the series may have further members that aren't given here. A pair of members is compared in the methods that have both. The methods disagree on it if two put it in opposite orders, each by more than any stated margin, and it's otherwise too close to tell if one is within that margin. Signs are counted likewise. A percentage is null where the mean size is within the margin. Agreement between methods doesn't show that they're right.", "quantities": [{"quantity": "the peak stress, in GPa", "methods_and_checks": [{"for": ["tension along [1 0 0]", "tension along [1 1 0]", "tension along [1 1 1]", "tension along [2 1 0]", "tension along [2 1 1]", "tension along [2 2 1]"], "about": "The ideal strength is the first peak of the true stress against the engineering strain, along a path that keeps the cell's periodicity and the symmetry that the load leaves. It is an upper bound for a crystal with no defects, and real ones usually fail far below it. Each functional followed its own path in VASP 6.6.1 (a patched build). On the cases calculated so far, the main method missed its check against published measurements, most of them taken from abstracts or at second hand: the limit in tension should be at least the strength of the best whiskers, nanowires and sheets, and was 2.4 times that at the median of 31 axes. But it was over 10% below in 5, mostly fcc metals along [1 1 0], whose measurements are themselves doubtful. Over all, the order was right in 84% of the pairs whose measurements differ by over 30%."}, {"for": ["compression along [1 0 0]", "compression along [1 1 0]", "compression along [1 1 1]", "uniaxial strain normal to (1 0 0)", "uniaxial strain normal to (1 1 0)", "uniaxial strain normal to (1 1 1)", "biaxial tension in (1 0 0)", "biaxial tension in (1 1 0)", "biaxial tension in (1 1 1)", "hydrostatic tension"], "about": "The ideal strength is the first peak of the true stress against the engineering strain, along a path that keeps the cell's periodicity and the symmetry that the load leaves. It is an upper bound for a crystal with no defects, and real ones usually fail far below it. Each functional followed its own path in VASP 6.6.1 (a patched build). Values of this sort haven't been checked against measurements."}, {"for": ["shear on (0 0 1) along [1 0 0]", "shear on (1 1 0) along [0 0 1]", "shear on (1 1 0) along [1 -1 0]", "shear on (1 1 0) along [1 -1 1]", "shear on (1 1 2) along [-1 -1 1]", "shear on (1 1 2) along [1 1 -1]", "shear on (1 2 3) along [-1 -1 1]", "shear on (1 2 3) along [1 1 -1]"], "about": "The ideal strength is the first peak of the true stress against the engineering strain, along a path that keeps the cell's periodicity and the symmetry that the load leaves. It is an upper bound for a crystal with no defects, and real ones usually fail far below it. Each functional followed its own path in VASP 6.6.1 (a patched build). On the cases calculated so far, the main method missed its check against published measurements, most of them taken from abstracts or at second hand: a crystal's lowest limit in shear differed from the stress at an indenter's first pop-in by 38% (1.9 GPa) at the median of 22 crystals, and was the higher in 12, and the order was right in 83% of the pairs whose measurements differ by over 30%."}], "members": [{"member": "tension along [1 0 0]", "r2SCAN": 31.5, "PBEsol": 30.0, "RPBE": 27.4}, {"member": "tension along [1 1 0]", "note": "In r²SCAN the path becomes unstable at about 20.1% strain and 39.4 GPa, which is 90% of its highest stress, by a soft phonon at q = (1, 0, 0). Beyond that the crystal would leave this path. It may fail there, or turn into a less symmetric form that carries more, which wasn't followed.", "r2SCAN": 43.9, "PBEsol": 44.9, "RPBE": 39.4}, {"member": "tension along [1 1 1]", "note": "In r²SCAN the path becomes unstable at about 22.2% strain and 31.6 GPa, which is 98% of its highest stress, by a soft phonon at q = (1, 0, 0). Beyond that the crystal would leave this path. It may fail there, or turn into a less symmetric form that carries more, which wasn't followed.", "r2SCAN": 32.2, "PBEsol": 32.0, "RPBE": 28.9}, {"member": "tension along [2 1 0]", "r2SCAN": 27.1, "PBEsol": 26.2, "RPBE": 23.8}, {"member": "tension along [2 1 1]", "r2SCAN": 28.2, "PBEsol": 28.5, "RPBE": 25.5}, {"member": "tension along [2 2 1]", "note": "In r²SCAN the path becomes unstable at about 21.1% strain and 32.5 GPa, which is 95% of its highest stress, by a soft phonon at q = (1, 0, 0). Beyond that the crystal would leave this path. It may fail there, or turn into a less symmetric form that carries more, which wasn't followed.", "r2SCAN": 34.2, "PBEsol": 34.1, "RPBE": 30.6}, {"member": "compression along [1 0 0]", "r2SCAN": 41.4, "PBEsol": 39.8, "RPBE": 36.7}, {"member": "compression along [1 1 0]", "r2SCAN": 32.0, "PBEsol": 32.5, "RPBE": 29.4}, {"member": "compression along [1 1 1]", "note": "In r²SCAN the path becomes unstable at about 10.6% strain and 48.4 GPa, which is 14% of its highest stress, by a soft phonon at q = (1, 0, 0). Beyond that the crystal would leave this path. It may fail there, or turn into a less symmetric form that carries more, which wasn't followed. In r²SCAN there is no peak. The stress hadn't clearly fallen at a strain of 30.0%, where the path was ended. Its highest was 357.8 GPa. In PBEsol there is no peak. The stress hadn't clearly fallen at a strain of 30.0%, where the path was ended. Its highest was 385.2 GPa. In RPBE there is no peak. The stress hadn't clearly fallen at a strain of 30.0%, where the path was ended. Its highest was 337.8 GPa."}, {"member": "shear on (0 0 1) along [1 0 0]", "r2SCAN": 22.0, "PBEsol": 22.0, "RPBE": 20.0}, {"member": "shear on (1 1 0) along [0 0 1]", "r2SCAN": 22.5, "PBEsol": 22.6, "RPBE": 20.6}, {"member": "shear on (1 1 0) along [1 -1 0]", "r2SCAN": 19.3, "PBEsol": 18.7, "RPBE": 17.0}, {"member": "shear on (1 1 0) along [1 -1 1]", "r2SCAN": 16.4, "PBEsol": 16.6, "RPBE": 15.0}, {"member": "shear on (1 1 2) along [-1 -1 1]", "r2SCAN": 16.5, "PBEsol": 16.3, "RPBE": 14.8}, {"member": "shear on (1 1 2) along [1 1 -1]", "note": "In r²SCAN the path becomes unstable at about 27.7% strain and 20.6 GPa, which is 92% of its highest stress, by a soft phonon at q = (0.5, -0.5, 0). Beyond that the crystal would leave this path. It may fail there, or turn into a less symmetric form that carries more, which wasn't followed.", "r2SCAN": 22.4, "PBEsol": 22.3, "RPBE": 20.4}, {"member": "shear on (1 2 3) along [-1 -1 1]", "r2SCAN": 16.4, "PBEsol": 16.3, "RPBE": 14.8}, {"member": "shear on (1 2 3) along [1 1 -1]", "r2SCAN": 18.1, "PBEsol": 18.4, "RPBE": 16.6}, {"member": "uniaxial strain normal to (1 0 0)", "note": "In r²SCAN the path becomes unstable at about 11.8% strain and 38.8 GPa, which is 81% of its highest stress, by a soft phonon at q = (0, 0.5, -0.5). Beyond that the crystal would leave this path. It may fail there, or turn into a less symmetric form that carries more, which wasn't followed.", "r2SCAN": 47.7, "PBEsol": 46.5, "RPBE": 41.4}, {"member": "uniaxial strain normal to (1 1 0)", "note": "In r²SCAN the path becomes unstable at about 20.9% strain and 43.9 GPa, which is 95% of its highest stress, by a soft phonon at q = (1, 0, 0). Beyond that the crystal would leave this path. It may fail there, or turn into a less symmetric form that carries more, which wasn't followed.", "r2SCAN": 46.2, "PBEsol": 46.8, "RPBE": 41.1}, {"member": "uniaxial strain normal to (1 1 1)", "note": "In r²SCAN the path becomes unstable at about 14.8% strain and 34.9 GPa, which is 77% of its highest stress, by a soft phonon at q = (1, 0, 0). Beyond that the crystal would leave this path. It may fail there, or turn into a less symmetric form that carries more, which wasn't followed.", "r2SCAN": 45.6, "PBEsol": 46.3, "RPBE": 40.7}, {"member": "biaxial tension in (1 0 0)", "r2SCAN": 30.6, "PBEsol": 29.1, "RPBE": 26.6}, {"member": "biaxial tension in (1 1 0)", "r2SCAN": 23.2, "PBEsol": 23.8, "RPBE": 21.4}, {"member": "biaxial tension in (1 1 1)", "note": "In r²SCAN the path becomes unstable at about 5.8% strain and 21.3 GPa, which is 54% of its highest stress, by a soft phonon at q = (1, 0, 0). Beyond that the crystal would leave this path. It may fail there, or turn into a less symmetric form that carries more, which wasn't followed.", "r2SCAN": 39.5, "PBEsol": 40.6, "RPBE": 35.6}, {"member": "hydrostatic tension", "note": "In r²SCAN the path becomes unstable at about 5.9% strain and 32.5 GPa, which is 72% of its highest stress, by a soft phonon at q = (1, 0, 0). Beyond that the crystal would leave this path. It may fail there, or turn into a less symmetric form that carries more, which wasn't followed.", "r2SCAN": 45.4, "PBEsol": 46.5, "RPBE": 40.6}], "agreement": {"margin": 0.2, "all methods": {"on_each_member's_sign": {"agree": 23, "disagree": 0}, "on_each_pair's_order": {"agree": 243, "disagree": 2, "too_close_to_tell": 8}}, "PBEsol against r2SCAN": {"on_each_member's_sign": {"agree": 23, "disagree": 0}, "on_each_pair's_order": {"agree": 243, "disagree": 2, "too_close_to_tell": 8}, "mean_difference": -0.0652, "mean_absolute_difference_as_percent_of_the_mean_size": 2.1, "mean_absolute_difference_in_changes_between_members_as_percent_of_their_mean_size": 7.5}, "RPBE against r2SCAN": {"on_each_member's_sign": {"agree": 23, "disagree": 0}, "on_each_pair's_order": {"agree": 247, "disagree": 0, "too_close_to_tell": 6}, "mean_difference": -3.22, "mean_absolute_difference_as_percent_of_the_mean_size": 10.5, "mean_absolute_difference_in_changes_between_members_as_percent_of_their_mean_size": 13.0}}}, {"quantity": "the strain at the peak, in per cent", "methods_and_checks": [{"for": ["tension along [1 0 0]", "tension along [1 1 0]", "tension along [1 1 1]", "tension along [2 1 0]", "tension along [2 1 1]", "tension along [2 2 1]"], "about": "The ideal strength is the first peak of the true stress against the engineering strain, along a path that keeps the cell's periodicity and the symmetry that the load leaves. It is an upper bound for a crystal with no defects, and real ones usually fail far below it. Each functional followed its own path in VASP 6.6.1 (a patched build). On the cases calculated so far, the main method missed its check against published measurements, most of them taken from abstracts or at second hand: the limit in tension should be at least the strength of the best whiskers, nanowires and sheets, and was 2.4 times that at the median of 31 axes. But it was over 10% below in 5, mostly fcc metals along [1 1 0], whose measurements are themselves doubtful. Over all, the order was right in 84% of the pairs whose measurements differ by over 30%."}, {"for": ["compression along [1 0 0]", "compression along [1 1 0]", "compression along [1 1 1]", "uniaxial strain normal to (1 0 0)", "uniaxial strain normal to (1 1 0)", "uniaxial strain normal to (1 1 1)", "biaxial tension in (1 0 0)", "biaxial tension in (1 1 0)", "biaxial tension in (1 1 1)", "hydrostatic tension"], "about": "The ideal strength is the first peak of the true stress against the engineering strain, along a path that keeps the cell's periodicity and the symmetry that the load leaves. It is an upper bound for a crystal with no defects, and real ones usually fail far below it. Each functional followed its own path in VASP 6.6.1 (a patched build). Values of this sort haven't been checked against measurements."}, {"for": ["shear on (0 0 1) along [1 0 0]", "shear on (1 1 0) along [0 0 1]", "shear on (1 1 0) along [1 -1 0]", "shear on (1 1 0) along [1 -1 1]", "shear on (1 1 2) along [-1 -1 1]", "shear on (1 1 2) along [1 1 -1]", "shear on (1 2 3) along [-1 -1 1]", "shear on (1 2 3) along [1 1 -1]"], "about": "The ideal strength is the first peak of the true stress against the engineering strain, along a path that keeps the cell's periodicity and the symmetry that the load leaves. It is an upper bound for a crystal with no defects, and real ones usually fail far below it. Each functional followed its own path in VASP 6.6.1 (a patched build). On the cases calculated so far, the main method missed its check against published measurements, most of them taken from abstracts or at second hand: a crystal's lowest limit in shear differed from the stress at an indenter's first pop-in by 38% (1.9 GPa) at the median of 22 crystals, and was the higher in 12, and the order was right in 83% of the pairs whose measurements differ by over 30%."}], "members": [{"member": "tension along [1 0 0]", "r2SCAN": 12.5, "PBEsol": 12.5, "RPBE": 12.5}, {"member": "tension along [1 1 0]", "note": "In r²SCAN the path becomes unstable at about 20.1% strain and 39.4 GPa, which is 90% of its highest stress, by a soft phonon at q = (1, 0, 0). Beyond that the crystal would leave this path. It may fail there, or turn into a less symmetric form that carries more, which wasn't followed.", "r2SCAN": 30.0, "PBEsol": 32.5, "RPBE": 30.0}, {"member": "tension along [1 1 1]", "note": "In r²SCAN the path becomes unstable at about 22.2% strain and 31.6 GPa, which is 98% of its highest stress, by a soft phonon at q = (1, 0, 0). Beyond that the crystal would leave this path. It may fail there, or turn into a less symmetric form that carries more, which wasn't followed.", "r2SCAN": 25.0, "PBEsol": 22.5, "RPBE": 22.5}, {"member": "tension along [2 1 0]", "r2SCAN": 13.4, "PBEsol": 12.5, "RPBE": 12.5}, {"member": "tension along [2 1 1]", "r2SCAN": 20.0, "PBEsol": 19.1, "RPBE": 19.2}, {"member": "tension along [2 2 1]", "note": "In r²SCAN the path becomes unstable at about 21.1% strain and 32.5 GPa, which is 95% of its highest stress, by a soft phonon at q = (1, 0, 0). Beyond that the crystal would leave this path. It may fail there, or turn into a less symmetric form that carries more, which wasn't followed.", "r2SCAN": 25.0, "PBEsol": 23.5, "RPBE": 25.0}, {"member": "compression along [1 0 0]", "r2SCAN": 10.5, "PBEsol": 11.0, "RPBE": 10.7}, {"member": "compression along [1 1 0]", "r2SCAN": 12.0, "PBEsol": 12.0, "RPBE": 12.0}, {"member": "compression along [1 1 1]", "note": "In r²SCAN the path becomes unstable at about 10.6% strain and 48.4 GPa, which is 14% of its highest stress, by a soft phonon at q = (1, 0, 0). Beyond that the crystal would leave this path. It may fail there, or turn into a less symmetric form that carries more, which wasn't followed. In r²SCAN there is no peak. The stress hadn't clearly fallen at a strain of 30.0%, where the path was ended. Its highest was 357.8 GPa. In PBEsol there is no peak. The stress hadn't clearly fallen at a strain of 30.0%, where the path was ended. Its highest was 385.2 GPa. In RPBE there is no peak. The stress hadn't clearly fallen at a strain of 30.0%, where the path was ended. Its highest was 337.8 GPa."}, {"member": "shear on (0 0 1) along [1 0 0]", "r2SCAN": 24.5, "PBEsol": 24.5, "RPBE": 24.5}, {"member": "shear on (1 1 0) along [0 0 1]", "r2SCAN": 31.5, "PBEsol": 31.5, "RPBE": 31.5}, {"member": "shear on (1 1 0) along [1 -1 0]", "r2SCAN": 15.8, "PBEsol": 16.0, "RPBE": 15.9}, {"member": "shear on (1 1 0) along [1 -1 1]", "r2SCAN": 18.8, "PBEsol": 19.1, "RPBE": 19.0}, {"member": "shear on (1 1 2) along [-1 -1 1]", "r2SCAN": 17.5, "PBEsol": 17.5, "RPBE": 17.5}, {"member": "shear on (1 1 2) along [1 1 -1]", "note": "In r²SCAN the path becomes unstable at about 27.7% strain and 20.6 GPa, which is 92% of its highest stress, by a soft phonon at q = (0.5, -0.5, 0). Beyond that the crystal would leave this path. It may fail there, or turn into a less symmetric form that carries more, which wasn't followed.", "r2SCAN": 35.0, "PBEsol": 35.0, "RPBE": 35.0}, {"member": "shear on (1 2 3) along [-1 -1 1]", "r2SCAN": 17.5, "PBEsol": 17.5, "RPBE": 17.5}, {"member": "shear on (1 2 3) along [1 1 -1]", "r2SCAN": 24.5, "PBEsol": 24.5, "RPBE": 24.5}, {"member": "uniaxial strain normal to (1 0 0)", "note": "In r²SCAN the path becomes unstable at about 11.8% strain and 38.8 GPa, which is 81% of its highest stress, by a soft phonon at q = (0, 0.5, -0.5). Beyond that the crystal would leave this path. It may fail there, or turn into a less symmetric form that carries more, which wasn't followed.", "r2SCAN": 27.0, "PBEsol": 24.0, "RPBE": 24.0}, {"member": "uniaxial strain normal to (1 1 0)", "note": "In r²SCAN the path becomes unstable at about 20.9% strain and 43.9 GPa, which is 95% of its highest stress, by a soft phonon at q = (1, 0, 0). Beyond that the crystal would leave this path. It may fail there, or turn into a less symmetric form that carries more, which wasn't followed.", "r2SCAN": 27.0, "PBEsol": 27.0, "RPBE": 27.0}, {"member": "uniaxial strain normal to (1 1 1)", "note": "In r²SCAN the path becomes unstable at about 14.8% strain and 34.9 GPa, which is 77% of its highest stress, by a soft phonon at q = (1, 0, 0). Beyond that the crystal would leave this path. It may fail there, or turn into a less symmetric form that carries more, which wasn't followed.", "r2SCAN": 33.0, "PBEsol": 30.0, "RPBE": 30.0}, {"member": "biaxial tension in (1 0 0)", "r2SCAN": 8.5, "PBEsol": 8.0, "RPBE": 8.5}, {"member": "biaxial tension in (1 1 0)", "r2SCAN": 9.4, "PBEsol": 10.0, "RPBE": 10.0}, {"member": "biaxial tension in (1 1 1)", "note": "In r²SCAN the path becomes unstable at about 5.8% strain and 21.3 GPa, which is 54% of its highest stress, by a soft phonon at q = (1, 0, 0). Beyond that the crystal would leave this path. It may fail there, or turn into a less symmetric form that carries more, which wasn't followed.", "r2SCAN": 18.0, "PBEsol": 20.0, "RPBE": 20.0}, {"member": "hydrostatic tension", "note": "In r²SCAN the path becomes unstable at about 5.9% strain and 32.5 GPa, which is 72% of its highest stress, by a soft phonon at q = (1, 0, 0). Beyond that the crystal would leave this path. It may fail there, or turn into a less symmetric form that carries more, which wasn't followed.", "r2SCAN": 16.0, "PBEsol": 16.0, "RPBE": 16.0}], "agreement": {"margin": 2.0, "all methods": {"on_each_member's_sign": {"agree": 23, "disagree": 0}, "on_each_pair's_order": {"agree": 210, "disagree": 1, "too_close_to_tell": 42}}, "PBEsol against r2SCAN": {"on_each_member's_sign": {"agree": 23, "disagree": 0}, "on_each_pair's_order": {"agree": 210, "disagree": 1, "too_close_to_tell": 42}, "mean_difference": -0.27, "mean_absolute_difference_as_percent_of_the_mean_size": 3.9, "mean_absolute_difference_in_changes_between_members_as_percent_of_their_mean_size": 14.8}, "RPBE against r2SCAN": {"on_each_member's_sign": {"agree": 23, "disagree": 0}, "on_each_pair's_order": {"agree": 210, "disagree": 0, "too_close_to_tell": 43}, "mean_difference": -0.309, "mean_absolute_difference_as_percent_of_the_mean_size": 2.8, "mean_absolute_difference_in_changes_between_members_as_percent_of_their_mean_size": 11.2}}}]}